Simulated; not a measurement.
{"formula": "Na3Sr(BO3)2", "space_group": "P-3m1", "property": "magnetic ground state among collinear orders", "method": {"name": "r²SCAN", "program": "dft", "known_error": "On oxides and halides that come out as metals without a U in our tests, it told rightly whether a magnet has a net moment or is an antiferromagnet in 25 of 44, and gave moments to 32 of 38 that have no magnetic order. Its competing phases and elements may have used any of our builds. Put on one zero, their energies agreed within 0.13 meV per atom in nine of ten, but about one magnetic run in fifty ended in another state."}, "notes": ["The moments are spins alone, and a site's is that within a sphere whose radius is about 0.4 of its atom's shortest bond.", "r²SCAN can give a metal moments that are too large, or that the real one lacks, and can choose the wrong order."], "caution": "Some of these results are doubtful; see the notes after them.", "structure": {"cell": {"a": 5.394, "c": 6.571}, "sites": [["Na", "1a", 0, 0, 0], ["Na", "2d", "1/3", "2/3", 0.1756], ["Sr", "1b", 0, 0, 0.5], ["B", "2d", "1/3", "2/3", 0.7606], ["O", "6i", 0.1873, 0.8127, 0.7655]], "relaxed_in": "r²SCAN", "starting_structure": "a guess, made by putting other elements into a known structure and scaling its cell"}, "values": {"magnetic_order": "ferromagnetic", "kind_of_order_is_decided_in_this_method": false, "net_moment_μB_per_formula_unit": 1.0, "magnetisation_T": 0.07, "site_moments_μB": {"O": 0.12}, "spin_polarisation_at_fermi_level_percent": -100, "whole_band_gap_of_the_insulating_spin_eV": 3.6, "list_of_orders": [{"order": "parallel spins", "energy_meV_per_magnetic_atom": 0}, {"order": "no moments", "energy_meV_per_magnetic_atom": 16.6}]}, "ground_state": {"method": "r²SCAN", "program": "dft", "energy_above_hull_meV_per_atom": 112}, "notes_on_the_results": {"notes": ["By their coarse meshes of k-points, the list's energies can be several meV off.", "The polarisation is averaged over about 0.1 eV, and is negative since it favours the minority spin.", "The crystal's relaxation moved far from the starting structure.", "The magnetic order is undecided, since a rougher run with opposed spins, which are slight within the atomic spheres, ended near or below parallel spins and wasn't followed up. The values are for the lowest of the other states.", "No state is clearly lower than this one, of those found from seven collinear starts. The list's distances and energies, per O, are from rougher runs with fewer k-points, on the structure relaxed from parallel spins. With the full k-points, and relaxed only where that promised a gain, the best other state lies 16.1 meV per O higher. One rougher run, whose opposed spins are slight within the atomic spheres, ended 0.1 meV per O below parallel spins, and isn't counted among the other states. So parallel spins may lead by less or not at all.", "The ground state's Fermi level lies about 0.5 eV below a gap of about 2.8 eV, with 1 hole between them for every 12 atoms. It is a half-metal, with its gap in the majority spin. The crystal's carriers and moments are those of holes in its anions' p bands. A functional without exact exchange spreads such holes too far, and so can a hybrid on the same symmetric structure. A real crystal would probably trap them, on single anions or in bonds between two, and not be a magnetic metal."]}}